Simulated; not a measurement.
{"property": "how strain changes a point defect's energies", "host": "diamond", "formula": "C", "defect": "Be on a site of C paired with an interstitial H", "symbol": "Be_C–H_i", "method": "Plane-wave PAW DFT, in a supercell of 256 sites with one k-point away from Γ, Gaussian smearing of 0.01 eV and no symmetry, at 0 K and without vibrations, dispersion or spin–orbit coupling. Each charge starts from its own lowest site, structure and spin, which a search of many sites, rebonded shapes and random moves had found in r²SCAN and HSE06, without strain and with an older build. HSE06 relaxed the atoms to 0.005 eV/Å without strain, and to 0.01 at each strain of the series. DD-r²SCAN and r²SCAN each moved the atoms again, without strain. Each method has its own lattice and elastic constants, and its cutoff's middle is 510 eV in HSE06, 570 eV in DD-r²SCAN and 570 eV in r²SCAN. DD-r²SCAN is a dielectric-dependent global hybrid on r²SCAN, whose 17.3% of exact exchange is the inverse of r²SCAN's optical permittivity. G₀W₀ gives only the slope of the host's gap, on r²SCAN's orbitals and lattice and among 6×6×6 k-points. Each relaxed cell was searched for lower electronic states, with an open shell's net spin held. A strained one starts from the unstrained structure and magnetic order, so another form may come lower under strain. Dipoles come from the stress less the perfect supercell's, averaged over the defect's own symmetry. Charged formation energies have Kumagai and Oba's correction, with r²SCAN's static permittivity and its slope in the strain. Their dipoles take the band edge's own slope, in place of the program's estimated offset.", "known_error": "Against measurements, and as a share of their mean size, HSE06 missed the volumes of 12 dopants in Si, Ge, GaAs and diamond by 20% on average, the pressure shifts of 16 levels in Si, Ge, GaAs and InP by 19%, and the traceless dipoles of 6 defects in Si and diamond by 26%, with every clear sign right. Most of those levels' shifts are largely the band's own. No other host was checked, and so no oxide or nitride.", "definitions": "Strain and stress are positive in tension. The conventional cell's a lies along x and its b in the plane of x and y, and tensors are listed as xx, yy, zz, yz, xz and xy. The elastic dipole is minus the formation energy's slope in the strain, with the atoms' chemical potentials fixed. The relaxation volume is that energy's slope in the pressure, where 1 Å³ is 6.24 meV/GPa. It's the crystal's change of volume at a fixed number of sites. An atom's listed neighbours are only its nearest, and may leave out bonds that are over about a tenth longer. A charged defect's values depend on where its electrons go, and have the Fermi level tied to the valence band's top unless they name the conduction band. Where a strain splits either edge, dipoles and slopes take its mean, while the series takes the highest valence state and the lowest conduction one. Under biaxial strain the crystal is a film on the named plane with a free face, and under uniaxial stress a bar along the named direction with free sides, both by linear elasticity. Slopes are for the printed orientation under each equivalent plane or direction. The series takes at each sign the one that lowers the energy most, as if the defect could turn. Each charge is oriented and turned by itself, so the difference of two charges' printed slopes needn't be a level's.", "notes": [], "host_crystal": {"space_group": "Fd-3m", "a_b_c_Å": {"HSE06": [3.546, 3.546, 3.546], "DD-r²SCAN": [3.546, 3.546, 3.546], "r²SCAN": [3.56, 3.56, 3.56]}, "volume_per_atom_Å3": {"HSE06": 5.57, "DD-r²SCAN": 5.57, "r²SCAN": 5.64}, "bulk_modulus_GPa": {"HSE06": 470, "DD-r²SCAN": 471, "r²SCAN": 451}, "elastic_constants_in_HSE06_GPa": {"C11": 1138, "C12": 137, "C44": 609}, "band_gap_eV": {"HSE06": 5.33, "DD-r²SCAN": 5.62, "r²SCAN": 4.36}, "gap_under_pressure_meV_per_GPa": {"HSE06": 5.3, "DD-r²SCAN": 5.5, "r²SCAN": 5.2, "G₀W₀": 6.2}, "dipole_to_add_per_unit_charge_for_the_conduction_band_in_HSE06_eV": [2.5, 2.5, 2.5, 0.0, 0.0, 0.0]}, "states": [{"charge": 0, "net_spin_μB": 1, "structure_in_HSE06": {"point_group_within_0.04_Å": "m", "in_words": "One H lies between the sites, with 1 C at 1.09 Å and 1 Be at 1.24 Å. One Be has 1 H at 1.24 Å, 2 C at 1.57 Å and 2 C at 1.82 to 1.85 Å, and lies 0.23 Å from a site of C, which in the perfect crystal has 4 neighbours at a mean 1.53 Å. The largest moments, in μB, are 0.28 on C.", "nearest_atoms_Å": ["H -0.10 0.61 -0.10", "Be 0.10 -0.61 0.10", "C -0.87 0.65 -0.87", "C 1.08 -1.34 -0.88", "C -0.88 -1.34 1.09", "C 1.07 0.58 1.07"]}, "Bader_charges_and_volumes_in_HSE06": "H -0.10 e and 2.1 Å³; Be +1.61 e and 1.4 Å³", "elastic_dipole_eV": {"HSE06": [16.6, 20.9, 16.6, -3.9, -5.2, -3.9], "DD-r²SCAN": [16.8, 21.6, 16.8, -3.9, -5.2, -3.9], "r²SCAN": [16.5, 20.0, 16.5, -3.8, -4.8, -3.8]}, "relaxation_volume_Å3": {"HSE06": 6.2, "DD-r²SCAN": 6.3, "r²SCAN": 6.3}, "slopes_of_the_formation_energy": {"meV_per_%_of_biaxial_strain": {"(0 0 1), (1 0 0)": {"HSE06": -336, "DD-r²SCAN": -347, "r²SCAN": -330}, "(0 1 0)": {"HSE06": -282, "DD-r²SCAN": -289, "r²SCAN": -287}}, "meV_per_%_of_strain_under_uniaxial_stress": {"[1 1 0], [0 1 1]": {"HSE06": -127, "DD-r²SCAN": -133, "r²SCAN": -124}, "[1 -1 0], [0 1 -1]": {"HSE06": -205, "DD-r²SCAN": -211, "r²SCAN": -202}, "[1 0 -1]": {"HSE06": -193, "DD-r²SCAN": -196, "r²SCAN": -190}, "[1 0 1]": {"HSE06": -87, "DD-r²SCAN": -90, "r²SCAN": -93}}}}, {"charge": -1, "net_spin_μB": 0, "structure_in_HSE06": {"point_group_within_0.04_Å": "m", "in_words": "One H lies between the sites, with 1 C at 1.12 Å and 1 Be at 1.22 Å. One Be has 1 H at 1.22 Å, 3 C at 1.58 to 1.68 Å and 1 C at 1.86 Å, and lies 0.20 Å from a site of C, which in the perfect crystal has 4 neighbours at a mean 1.53 Å.", "nearest_atoms_Å": ["H -0.11 0.11 -0.59", "Be 0.11 -0.11 0.59", "C -0.91 0.91 -0.59", "C 0.99 -0.99 -0.54", "C 1.01 0.93 1.38", "C -0.93 -1.01 1.38"]}, "Bader_charges_and_volumes_in_HSE06": "H +0.03 e and 1.8 Å³; Be +1.60 e and 1.3 Å³", "elastic_dipole_eV": {"HSE06": [15.3, 15.3, 20.3, -1.4, 1.4, 3.2], "DD-r²SCAN": [15.6, 15.6, 20.8, -1.5, 1.5, 3.1], "r²SCAN": [15.0, 15.0, 20.1, -1.4, 1.4, 3.2]}, "relaxation_volume_Å3": {"HSE06": 5.8, "DD-r²SCAN": 5.9, "r²SCAN": 5.9}, "relaxation_volume_with_the_Fermi_level_at_the_conduction_band_Å3": {"HSE06": 4.9, "DD-r²SCAN": 5.0, "r²SCAN": 5.1}, "slopes_of_the_formation_energy": {"meV_per_%_of_biaxial_strain": {"(0 0 1)": {"HSE06": -257, "DD-r²SCAN": -266, "r²SCAN": -257}, "(0 1 0), (1 0 0)": {"HSE06": -319, "DD-r²SCAN": -330, "r²SCAN": -319}}, "meV_per_%_of_strain_under_uniaxial_stress": {"[1 1 0]": {"HSE06": -160, "DD-r²SCAN": -163, "r²SCAN": -159}, "[1 -1 0]": {"HSE06": -95, "DD-r²SCAN": -100, "r²SCAN": -95}, "[1 0 -1], [0 1 1]": {"HSE06": -144, "DD-r²SCAN": -148, "r²SCAN": -143}, "[1 0 1], [0 1 -1]": {"HSE06": -172, "DD-r²SCAN": -179, "r²SCAN": -172}}}}], "levels": [{"transition": "(0/-1)", "above_the_valence_band_eV": {"HSE06": 0.78, "DD-r²SCAN": 0.91, "r²SCAN": 0.45}, "growth_of_its_distance_from_the_valence_band_meV_per_GPa": {"HSE06": -2, "DD-r²SCAN": -2, "r²SCAN": -2}, "growth_of_its_distance_from_the_conduction_band_meV_per_GPa": {"HSE06": 8, "DD-r²SCAN": 8, "r²SCAN": 7}}], "agreement_of_the_methods": "Each of the defect's volumes and slopes has 3 methods. Of the 16 that aren't close to zero, they agree on every sign, and their range is a median 4% of the largest size. With r²SCAN in a supercell of 512 sites with its own shape and k-point, the relaxation volume of the charge 0 is 6.2 Å³ against 6.3, which differs by 2% of the host's volume per atom. Its dipole's components change by up to 1.9 eV and its principal values by 0.5, of at most 22.7. With r²SCAN in a supercell of 512 sites with its own shape and k-point, the relaxation volume of the charge -1 is 5.9 Å³ against 5.9, which differs by 0% of the host's volume per atom. Its dipole's components change by up to 0.0 eV and its principal values by 0.0, of at most 20.6.", "series_in_HSE06": {"hydrostatic_pressure": {"volume_change_%": [-1.5, 0.0, 1.5], "pressure_GPa": [7.27, 0.0, -6.85], "band_gap_eV": [5.366, 5.328, 5.291], "charge_0": {"change_in_formation_energy_meV": [271, 0, -271], "mean_distance_from_H_to_its_1_nearest_C_Å": [1.094, 1.093, 1.092], "mean_distance_from_Be_to_its_1_nearest_H_Å": [1.237, 1.243, 1.25]}, "charge_-1": {"change_in_formation_energy_meV": [255, 0, -255], "mean_distance_from_H_to_its_1_nearest_C_Å": [1.129, 1.122, 1.115], "mean_distance_from_Be_to_its_1_nearest_H_Å": [1.208, 1.216, 1.224]}, "(0/-1)_above_the_valence_band_eV": [0.759, 0.776, 0.792]}, "biaxial_strain_on_(0 0 1)_unless_another_is_named": {"strain_%": [-2.0, -1.0, 0.0, 1.0, 2.0], "stress_GPa": [-26.73, -12.88, 0.0, 11.97, 23.08], "volume_change_per_unit_strain": 1.76, "band_gap_eV": [5.069, 5.2, 5.328, 4.952, 4.591], "rise_of_the_valence_top_beyond_its_mean_slope_meV": [146, 69, 0, 130, 254], "what_spin–orbit_coupling_would_add_to_that_rise_meV": [0, 0, 0, -5, -5], "charge_0": {"plane": ["(0 1 0)", "(0 1 0)", null, "(0 0 1)", "(0 0 1)"], "change_in_formation_energy_meV": [524, 273, 0, -350, -725], "mean_distance_from_H_to_its_1_nearest_C_Å": [1.111, 1.1, 1.093, 1.095, 1.095], "mean_distance_from_Be_to_its_1_nearest_H_Å": [1.235, 1.239, 1.243, 1.253, 1.261]}, "charge_-1": {"plane": ["(0 0 1)", "(0 0 1)", null, "(0 1 0)", "(0 1 0)"], "change_in_formation_energy_meV": [357, 185, 0, -452, -905], "mean_distance_from_H_to_its_1_nearest_C_Å": [1.146, 1.133, 1.122, 1.114, 1.107], "mean_distance_from_Be_to_its_1_nearest_H_Å": [1.201, 1.208, 1.216, 1.227, 1.239]}, "(0/-1)_above_the_valence_band_eV": [0.609, 0.688, 0.776, 0.674, 0.596]}, "uniaxial_stress_along_[1 1 0]_unless_another_is_named": {"strain_%": [-1.0, 0.0, 1.0], "stress_GPa": [-12.67, 0.0, 11.93], "volume_change_per_unit_strain": 0.87, "band_gap_eV": [5.247, 5.328, 5.13], "rise_of_the_valence_top_beyond_its_mean_slope_meV": [52, 0, 63], "what_spin–orbit_coupling_would_add_to_that_rise_meV": [-4, 0, -4], "charge_0": {"direction": ["[1 0 1]", null, "[1 -1 0]"], "change_in_formation_energy_meV": [79, 0, -208], "mean_distance_from_H_to_its_1_nearest_C_Å": [1.099, 1.093, 1.091], "mean_distance_from_Be_to_its_1_nearest_H_Å": [1.243, 1.243, 1.25]}, "charge_-1": {"direction": ["[1 -1 0]", null, "[1 0 1]"], "change_in_formation_energy_meV": [40, 0, -238], "mean_distance_from_H_to_its_1_nearest_C_Å": [1.133, 1.122, 1.113], "mean_distance_from_Be_to_its_1_nearest_H_Å": [1.211, 1.216, 1.224]}, "(0/-1)_above_the_valence_band_eV": [0.737, 0.776, 0.745]}}, "run_times": ["HSE06 relaxation and search for lower states of the perfect supercell, in the DFT code (256 atoms): 982 s on 8 vCPUs (AMD EPYC).", "HSE06 relaxation and search for lower states, in the DFT code, 2 runs (257 atoms): 27 to 28 s each on one H100.", "HSE06 relaxations and searches for lower states under strain of the perfect supercell, in the DFT code, 4 runs (256 atoms): 37 to 77 s each on one H200.", "HSE06 relaxations and searches for lower states under strain of the perfect supercell, in the DFT code (256 atoms): 67 s on one H100.", "HSE06 relaxations and searches for lower states under strain, in the DFT code, 2 runs (257 atoms): 163 to 177 s each on one H100.", "DD-r²SCAN relaxation and search for lower states of the perfect supercell, in the DFT code (256 atoms): 31 s on one H200.", "DD-r²SCAN relaxation and search for lower states, in the DFT code, 2 runs (257 atoms): 34 to 35 s each on one H100.", "r²SCAN relaxation and search for lower states of the perfect supercell, in the DFT code (256 atoms): 198 s on 8 vCPUs (AMD EPYC).", "r²SCAN relaxation and search for lower states, in the DFT code, 2 runs (257 atoms): 180 to 230 s each on 8 vCPUs (AMD EPYC 9755).", "r²SCAN relaxation and search for lower states of the perfect supercell, in the DFT code (512 atoms): 318 s on 16 vCPUs (AMD EPYC).", "r²SCAN relaxation and search for lower states, in the DFT code, 2 runs (513 atoms): 447 to 1,643 s each on 16 vCPUs (AMD EPYC 9755)."]}